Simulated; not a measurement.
{"series": "Pairs of Mg on a site of Ga with a defect between the sites in wurtzite GaN, at the charge 0", "what_changes": "the partner", "about": "These values are gathered from the members' own records, and the series may have further members that aren't given here. A pair of members is compared in the methods that have both. The methods disagree on it if two put it in opposite orders, each by more than any stated margin, and it's otherwise too close to tell if one is within that margin. Signs are counted likewise. A percentage is null where the mean size is within the margin. Agreement between methods doesn't show that they're right.", "quantities": [{"quantity": "the relaxation volume, in Å³", "methods_and_checks": ["Plane-wave PAW DFT, from supercells' stresses, with each method on its own lattice. Against measurements, and as a share of their mean size, HSE06 missed the volumes of 12 dopants in Si, Ge, GaAs and diamond by 20% on average, the pressure shifts of 16 levels in Si, Ge, GaAs and InP by 19%, and the traceless dipoles of 6 defects in Si and diamond by 26%, with every clear sign right. Most of those levels' shifts are largely the band's own. No other host was checked, and so no oxide or nitride."], "members": [{"member": "an interstitial F", "HSE06": 12.5, "DD-r²SCAN": 12.2, "r²SCAN": 12.5}, {"member": "an interstitial H", "HSE06": 5.8, "DD-r²SCAN": 5.7, "r²SCAN": 5.8}, {"member": "an interstitial Li", "HSE06": 6.7, "DD-r²SCAN": 6.6, "r²SCAN": 6.9}], "agreement": {"margin": 0.7, "all methods": {"on_each_member's_sign": {"agree": 3, "disagree": 0}, "on_each_pair's_order": {"agree": 3, "disagree": 0}}, "DD-r²SCAN against HSE06": {"on_each_member's_sign": {"agree": 3, "disagree": 0}, "on_each_pair's_order": {"agree": 3, "disagree": 0}, "mean_difference": -0.167, "mean_absolute_difference_as_percent_of_the_mean_size": 2.0, "mean_absolute_difference_in_changes_between_members_as_percent_of_their_mean_size": 3.0}, "r²SCAN against HSE06": {"on_each_member's_sign": {"agree": 3, "disagree": 0}, "on_each_pair's_order": {"agree": 3, "disagree": 0}, "mean_difference": 0.0667, "mean_absolute_difference_as_percent_of_the_mean_size": 0.8, "mean_absolute_difference_in_changes_between_members_as_percent_of_their_mean_size": 3.0}}}]}